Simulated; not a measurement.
{"material": "amorphous Ge₂₉As₂₄Se₃₄.₈S₁₂.₂", "family": "chalcogenide glasses", "design": {"Ge": 29, "As": 24, "Sb": 0, "Si": 0, "Ga": 0, "chalcogens": {"Se": 74, "S": 26}}, "nominal_atomic_percent": {"Ge": 29, "As": 24, "Se": 34.78, "S": 12.22}, "method": "One small cell of this glass, which a learned potential quenched from the melt. r²SCAN-D3 in the DFT code relaxed the atoms without spin, in a cell whose volume the potential had set, and HSE06 was run on the result. A gap lies between a cell's highest filled and lowest empty levels at Γ. The gap without tail states leaves about four orbitals per hundred atoms out of each band. The formation energy is from the elements' crystals, with no correction. The quench is many orders of magnitude faster than any real melt's, and the glass has no hydrogen or pores, so a deposited film may be denser or lighter. This composition may crystallise or unmix when it is really melted. In tests r²SCAN-D3 lowered the potential's resting cells by 20 to 75 meV/atom, so the potential's structures are approximate.", "check_against_measurements": "None of these values has been checked against measurements.", "atoms_in_the_cell": {"As": 20, "Ge": 24, "S": 10, "Se": 29}, "shows_crystalline_order": false, "formation_energy_ev_per_atom": -0.111, "r2scan_gap_ev": 1.046, "r2scan_gap_without_tail_states_ev": 1.581, "hse06_gap_ev": 1.464, "hse06_gap_without_tail_states_ev": 2.048, "relaxation": {"converged": true, "steps": 9, "energy_change_ev": -1.895, "largest_force_left_ev_per_angstrom": 0.034}, "structure_from_the_learned_potential": {"cubic_cell_side_angstrom": 13.262, "positions_angstrom": {"As": [[8.437, 10.885, 1.687], [6.332, 11.642, 0.589], [0.667, 13.03, 0.623], [6.897, 1.146, 2.403], [6.844, 3.535, 3.021], [7.851, 8.795, 0.474], [8.075, 4.074, 10.299], [2.429, 11.608, 12.787], [1.224, 8.952, 5.186], [1.502, 12.281, 2.877], [3.341, 10.267, 5.157], [7.874, 4.016, 0.795], [10.713, 11.362, 9.514], [8.561, 9.78, 11.502], [9.009, 0.361, 12.274], [3.722, 10.136, 7.632], [1.323, 9.431, 7.656], [4.521, 3.646, 2.138], [4.409, 1.142, 2.235], [7.295, 11.959, 11.546]], "Ge": [[8.375, 2.627, 8.354], [11.7, 11.91, 7.222], [10.23, 4.481, 5.481], [0.008, 3.119, 0.335], [12.92, 4.751, 8.221], [10.24, 9.071, 8.531], [1.576, 5.307, 11.265], [7.727, 8.448, 8.051], [5.924, 1.747, 6.282], [13.037, 6.414, 0.723], [10.213, 4.424, 1.577], [0.032, 3.57, 4.829], [12.374, 10.125, 10.893], [8.861, 10.609, 5.693], [2.852, 3.652, 7.803], [4.45, 3.489, 10.973], [4.481, 8.145, 5.254], [7.657, 2.405, 12.088], [10.575, 0.468, 10.334], [7.048, 0.168, 4.628], [13.153, 9.71, 1.541], [7.387, 10.048, 3.776], [0.122, 3.177, 11.09], [3.187, 1.596, 4.348]], "S": [[7.57, 10.713, 7.533], [0.91, 7.236, 12.272], [1.779, 1.68, 0.527], [11.733, 4.373, 10.064], [0.894, 4.739, 1.62], [5.711, 9.465, 0.344], [12.744, 7.743, 2.486], [3.592, 5.08, 12.25], [5.805, 11.568, 4.289], [11.173, 2.588, 4.964]], "Se": [[5.877, 4.613, 9.429], [6.773, 5.844, 13.233], [9.911, 5.784, 3.507], [0.868, 1.11, 4.125], [2.244, 9.78, 1.113], [3.744, 0.643, 6.418], [11.52, 10.109, 13.118], [8.088, 4.154, 6.5], [12.826, 0.763, 10.99], [11.314, 2.303, 1.428], [9.316, 12.883, 5.063], [6.864, 8.541, 10.349], [5.411, 1.704, 12.23], [6.799, 0.875, 8.373], [11.956, 8.004, 9.803], [6.383, 7.856, 3.889], [2.724, 2.28, 9.884], [0.513, 2.727, 7.237], [10.932, 5.844, 13.077], [11.635, 6.028, 6.7], [12.644, 11.267, 3.28], [2.484, 6.904, 4.847], [1.422, 10.704, 10.775], [3.523, 3.957, 4.316], [4.843, 7.954, 7.604], [0.846, 11.773, 7.367], [1.731, 5.889, 8.857], [10.509, 1.63, 8.245], [11.055, 9.552, 6.254]]}}, "structure_relaxed_by_dft": {"cubic_cell_side_angstrom": 13.262, "positions_angstrom": {"As": [[8.548, 10.851, 1.687], [6.414, 11.522, 0.602], [0.461, 13.152, 0.524], [6.747, 0.894, 2.413], [6.689, 3.298, 2.897], [8.089, 8.746, 0.414], [8.135, 4.242, 10.397], [2.34, 11.816, 12.795], [1.251, 8.803, 5.469], [1.329, 12.338, 2.753], [3.196, 10.372, 5.176], [7.785, 3.967, 0.817], [11.216, 11.562, 9.405], [8.545, 9.754, 11.374], [9.178, 0.312, 12.317], [3.822, 10.236, 7.619], [1.522, 9.349, 7.923], [4.388, 3.337, 1.963], [4.282, 0.813, 2.192], [7.399, 11.949, 11.528]], "Ge": [[8.442, 2.709, 8.481], [11.836, 11.957, 6.916], [10.305, 4.424, 5.554], [13.089, 3.169, 0.482], [13.066, 4.673, 8.21], [9.978, 9.361, 8.937], [1.586, 5.153, 11.155], [7.506, 8.488, 8.061], [5.957, 1.928, 6.317], [12.926, 6.451, 0.637], [10.057, 4.488, 1.63], [0.054, 3.371, 4.8], [12.609, 10.188, 10.832], [8.741, 10.667, 5.779], [3.106, 3.091, 7.596], [4.515, 3.404, 10.899], [4.47, 8.275, 5.101], [7.826, 2.406, 12.097], [10.689, 0.517, 10.309], [6.889, 0.103, 4.734], [13.031, 9.828, 1.491], [7.419, 9.996, 3.786], [13.058, 3.413, 11.308], [3.23, 1.417, 4.366]], "S": [[7.469, 10.817, 7.587], [0.908, 7.106, 12.199], [1.62, 1.826, 0.598], [11.663, 4.53, 9.977], [0.677, 4.807, 1.711], [5.901, 9.321, 0.354], [12.713, 7.842, 2.361], [3.548, 4.99, 12.16], [5.749, 11.439, 4.207], [11.146, 2.481, 5.08]], "Se": [[5.961, 4.669, 9.501], [6.677, 5.722, 13.219], [9.965, 5.806, 3.619], [0.864, 0.899, 4.393], [2.127, 10.006, 1.132], [3.747, 0.705, 6.587], [11.625, 10.555, 12.994], [8.196, 4.267, 6.606], [13.027, 1.063, 10.762], [11.133, 2.335, 1.518], [9.218, 12.856, 5.013], [6.636, 8.73, 10.379], [5.556, 1.75, 12.248], [6.796, 1.036, 8.418], [11.92, 8.162, 9.873], [6.417, 7.795, 3.827], [2.878, 2.101, 9.849], [0.583, 2.6, 7.264], [10.748, 5.92, 13.128], [11.969, 5.926, 6.533], [12.503, 11.27, 3.298], [2.581, 6.868, 4.829], [1.679, 10.686, 10.791], [3.455, 3.764, 4.189], [4.871, 8.027, 7.518], [0.974, 11.577, 7.163], [1.769, 5.858, 8.865], [10.507, 1.615, 8.206], [10.849, 9.649, 6.355]]}}, "run_times": ["a learned potential's quench at 0.5 K/ps in LAMMPS, 4 melts to a run, 4 runs (400 atoms): 6,341 to 9,045 s each on 4 vCPUs (AMD EPYC).", "a learned potential's quench of 6 small cells in LAMMPS (83 atoms): 241 s on 4 vCPUs (AMD EPYC).", "r²SCAN-D3 relaxation, 6 runs (78 to 83 atoms): 117 to 665 s each on 16 vCPUs (AMD EPYC, Intel Xeon).", "r²SCAN-D3 single point, 6 runs (78 to 83 atoms): 10 to 26 s each on 16 vCPUs (AMD EPYC, Intel Xeon).", "HSE06 single point, 6 runs (78 to 83 atoms): 27 to 89 s each on 16 vCPUs (AMD EPYC, Intel Xeon)."]}